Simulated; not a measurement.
{"series": "Paramagnetic pairs with an interstitial H in monoclinic ZrO₂, at the charge 0", "what_changes": "its partner (a small v is a vacancy)", "about": "These values are gathered from the members' own records, and the series may have further members that aren't given here. A pair of members is compared in the methods that have both. The methods disagree on it if two put it in opposite orders, each by more than any stated margin, and it's otherwise too close to tell if one is within that margin. Signs are counted likewise. A percentage is null where the mean size is within the margin. Agreement between methods doesn't show that they're right.", "quantities": [{"quantity": "the principal hyperfine coupling of ¹⁷O, for the shell and along the axis where it's largest in HSE06, in MHz", "methods_and_checks": ["These are calculated by DFT in VASP, in HSE06, a dielectric-dependent PBE0, r²SCAN and PBEsol, all at HSE06's static structure, with no spin–orbit coupling. Even in the hybrids, a small isotropic part can be off by tens of per cent or more for that reason, as each record's tests on radicals show. Each cell has one k-point. For the same spin density a coupling goes as 1/S. Against measured couplings, HSE06's median error in size was 7% for nuclei other than transition-metal guests' own, which passed our check, and 39% for those, which missed it: d³ and d⁵ ions were too small, and the d⁷ and d⁸ ions of Co, Ni and Cu too large."], "members": [{"member": "C_O, S = 1/2", "note": "on site 2 of O's 2 kinds (3 Zr at a mean 2.09 Å in the crystal); a small coupling of Zr is rough; never the lowest charge", "HSE06": -20.4, "DD-PBE0": -20.2, "r²SCAN": -23.2, "PBEsol": -19.3}, {"member": "Ca_Zr, S = 1/2", "note": "a small coupling of Zr is rough; never the lowest charge", "HSE06": -254.0, "DD-PBE0": -244.0, "r²SCAN": -268.0, "PBEsol": -183.0}, {"member": "Mg_Zr, S = 1/2", "note": "a small coupling of Zr is rough; never the lowest charge", "HSE06": -265.0, "DD-PBE0": -255.0, "r²SCAN": -283.0, "PBEsol": -190.0}, {"member": "O_i, S = 1/2", "note": "a small coupling of Zr is rough; never the lowest charge", "HSE06": -272.0, "DD-PBE0": -263.0, "r²SCAN": -302.0, "PBEsol": -216.0}, {"member": "Si_Zr, S = 1/2", "note": "a small coupling of Zr is rough; never the lowest charge", "HSE06": -94.9, "DD-PBE0": -93.8, "r²SCAN": -97.5, "PBEsol": -87.4}, {"member": "Sr_Zr, S = 1/2", "note": "a small coupling of Zr is rough; never the lowest charge", "HSE06": -237.0, "DD-PBE0": -230.0, "r²SCAN": -256.0, "PBEsol": -190.0}], "agreement": {"margin": 1.0, "all methods": {"on_each_member's_sign": {"agree": 6, "disagree": 0}, "on_each_pair's_order": {"agree": 13, "disagree": 1, "too_close_to_tell": 1}}, "DD-PBE0 against HSE06": {"on_each_member's_sign": {"agree": 6, "disagree": 0}, "on_each_pair's_order": {"agree": 15, "disagree": 0}, "mean_difference": 6.22, "mean_absolute_difference_as_percent_of_the_mean_size": 3.3, "mean_absolute_difference_in_changes_between_members_as_percent_of_their_mean_size": 4.4}, "r²SCAN against HSE06": {"on_each_member's_sign": {"agree": 6, "disagree": 0}, "on_each_pair's_order": {"agree": 15, "disagree": 0}, "mean_difference": -14.4, "mean_absolute_difference_as_percent_of_the_mean_size": 7.6, "mean_absolute_difference_in_changes_between_members_as_percent_of_their_mean_size": 10.6}, "PBEsol against HSE06": {"on_each_member's_sign": {"agree": 6, "disagree": 0}, "on_each_pair's_order": {"agree": 13, "disagree": 1, "too_close_to_tell": 1}, "mean_difference": 42.9, "mean_absolute_difference_as_percent_of_the_mean_size": 22.5, "mean_absolute_difference_in_changes_between_members_as_percent_of_their_mean_size": 31.9}}}, {"quantity": "the principal hyperfine coupling of ⁹¹Zr, for the shell and along the axis where it's largest in HSE06, in MHz", "methods_and_checks": ["These are calculated by DFT in VASP, in HSE06, a dielectric-dependent PBE0, r²SCAN and PBEsol, all at HSE06's static structure, with no spin–orbit coupling. Even in the hybrids, a small isotropic part can be off by tens of per cent or more for that reason, as each record's tests on radicals show. Each cell has one k-point. For the same spin density a coupling goes as 1/S. Against measured couplings, HSE06's median error in size was 7% for nuclei other than transition-metal guests' own, which passed our check, and 39% for those, which missed it: d³ and d⁵ ions were too small, and the d⁷ and d⁸ ions of Co, Ni and Cu too large."], "members": [{"member": "C_O, S = 1/2", "note": "on site 2 of O's 2 kinds (3 Zr at a mean 2.09 Å in the crystal); a small coupling of Zr is rough; never the lowest charge", "HSE06": -53.5, "DD-PBE0": -52.1, "r²SCAN": -47.5, "PBEsol": -47.1}, {"member": "Ca_Zr, S = 1/2", "note": "a small coupling of Zr is rough; never the lowest charge", "HSE06": 14.1, "DD-PBE0": 13.3, "r²SCAN": 13.3, "PBEsol": 11.9}, {"member": "Mg_Zr, S = 1/2", "note": "a small coupling of Zr is rough; never the lowest charge", "HSE06": 14.5, "DD-PBE0": 13.9, "r²SCAN": 13.6, "PBEsol": 11.2}, {"member": "O_i, S = 1/2", "note": "a small coupling of Zr is rough; never the lowest charge", "HSE06": 16.6, "DD-PBE0": 15.9, "r²SCAN": 14.4, "PBEsol": 12.5}, {"member": "Si_Zr, S = 1/2", "note": "a small coupling of Zr is rough; never the lowest charge", "HSE06": -9.25, "DD-PBE0": -9.13, "r²SCAN": -8.6, "PBEsol": -9.35}, {"member": "Sr_Zr, S = 1/2", "note": "a small coupling of Zr is rough; never the lowest charge", "HSE06": -17.5, "DD-PBE0": -17.6, "r²SCAN": -16.5, "PBEsol": -15.7}], "agreement": {"margin": 1.0, "all methods": {"on_each_member's_sign": {"agree": 6, "disagree": 0}, "on_each_pair's_order": {"agree": 12, "disagree": 0, "too_close_to_tell": 3}}, "DD-PBE0 against HSE06": {"on_each_member's_sign": {"agree": 6, "disagree": 0}, "on_each_pair's_order": {"agree": 14, "disagree": 0, "too_close_to_tell": 1}, "mean_difference": -0.113, "mean_absolute_difference_as_percent_of_the_mean_size": 3.0, "mean_absolute_difference_in_changes_between_members_as_percent_of_their_mean_size": 3.0}, "r²SCAN against HSE06": {"on_each_member's_sign": {"agree": 6, "disagree": 0}, "on_each_pair's_order": {"agree": 13, "disagree": 0, "too_close_to_tell": 2}, "mean_difference": 0.625, "mean_absolute_difference_as_percent_of_the_mean_size": 9.2, "mean_absolute_difference_in_changes_between_members_as_percent_of_their_mean_size": 10.2}, "PBEsol against HSE06": {"on_each_member's_sign": {"agree": 6, "disagree": 0}, "on_each_pair's_order": {"agree": 13, "disagree": 0, "too_close_to_tell": 2}, "mean_difference": -0.25, "mean_absolute_difference_as_percent_of_the_mean_size": 14.3, "mean_absolute_difference_in_changes_between_members_as_percent_of_their_mean_size": 14.9}}}]}